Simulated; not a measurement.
{"formula": "Ra4La2RuSbO12", "space_group": "R-3m", "property": "magnetic ground state among collinear orders", "method": {"name": "r²SCAN", "program": "dft", "known_error": "On insulators without a U in our tests, it told rightly whether a magnet has a net moment or is an antiferromagnet in 124 of 135, missed measured ordered moments by 0.4 μB on average, and gave an order to 9 of 22 that really have none."}, "notes": ["The moments are spins alone, and a site's is that within a sphere whose radius is about 0.4 of its atom's shortest bond. That holds only a third to three quarters of a 4d or 5d ion's spin.", "A label such as O1 counts that element's sites, in the structure's order.", "The values with spin–orbit coupling rest on a further run, with no atom moved and the spins started along c. All the others leave it out.", "Nearly all the compounds of Ra from which the hull is built are copies of like elements' compounds, so a missing competing phase is likelier than usual.", "The magnetic orders were compared without spin–orbit coupling, which is strong on Ru, and can change which is lowest."], "caution": "Some of these results are doubtful; see the notes after them.", "values": {"magnetic_order": "antiferromagnetic", "kind_of_order_is_decided_in_this_method": true, "net_moment_μB_per_formula_unit": 0.0, "site_moments_μB": {"Ru": [1.62, -1.62], "O1": [0.1, -0.1]}, "with_spin_orbit": {"sizes_of_spin_moments_μB": {"Ru": 1.61}}, "without_it_on_the_same_k_points": {"sizes_of_spin_moments_μB": {"Ru": 1.62}}, "list_of_orders": [{"order": "the ground state's order (spins opposed in 2/3 of the Ru–Ru pairs at 6.15 Å and 2/3 at 10.65 Å)", "energy_meV_per_magnetic_atom": -17.7}, {"order": "spins opposed in 2/3 of the Ru–Ru pairs at 6.15 Å and 1/3 at 10.65 Å", "energy_meV_per_magnetic_atom": -17.6}, {"order": "spins opposed in none of the Ru–Ru pairs at 6.15 Å and all at 10.65 Å", "energy_meV_per_magnetic_atom": 0.0}, {"order": "parallel spins", "energy_meV_per_magnetic_atom": 0}]}, "structure": {"cell": {"a": 6.148, "c": 30.117}, "sites": [["Ra", "6c", 0, 0, 0.1237], ["Ra", "6c", 0, 0, 0.3738], ["La", "6c", 0, 0, 0.2502], ["Ru", "3a", 0, 0, 0], ["Sb", "3b", 0, 0, 0.5], ["O", "18h", 0.1511, 0.8489, 0.9624], ["O", "18h", 0.153, 0.847, 0.4616]], "relaxed_in": "r²SCAN", "starting_structure": "a guess, made by putting other elements into another crystal's structure, with its cell estimated from like compounds, by learned potentials and a fit to DFT's volumes"}, "ground_state": {"method": "r²SCAN", "program": "dft", "energy_above_hull_meV_per_atom": 1}, "notes_on_the_results": {"notes": ["By their coarse meshes of k-points, the list's energies can be several meV off.", "The crystal's relaxation began in space group P-1 with 20 atoms in the primitive cell, and ended within 0.03 Å of the higher symmetry of space group R-3m.", "Spins are opposed in 2/3 of the Ru–Ru pairs at 6.15 Å. The spins form alternating (1 0 −2) layers, 5.0 Å apart. With its spins parallel, the net moment is 3.00 μB per formula unit, which counts the spin outside the spheres too.", "This is the lowest state found from five collinear starts. The list's distances and energies, per Ru, are from rougher runs with fewer k-points, on the structure relaxed from parallel spins. With the two compared states relaxed and with the full k-points, this state lies 17.7 meV per Ru below parallel spins. The list leaves out the state without moments, which lies at +1131.", "By our own fit to the orders' energies, the Ru–Ru pairs at 6.15 Å favour opposed spins, yet this order has 1/3 of them parallel. So a non-collinear order, which this search leaves out, is likely to be lower.", "Without a U, the gap in r²SCAN of a compound with moments on an open d shell can be several times too narrow."]}}